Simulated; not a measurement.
{"formula": "Cs2TaSI5", "space_group": "I4mm", "property": "orbital make-up of the electronic states", "method": {"name": "r²SCAN+rVV10, with Löwdin's projections of the states", "program": "our DFT code", "known_error": "In our tests on 61 crystals, our DFT code and VASP agreed within 0.05 eV on a centre and 1 point on a share nine times in ten, but another choice of orbitals often changes a share by 10 to 60% of itself, and typically moves a centre by 0.1 eV, or by 0.3 for an early metal's d and 0.7 for a metal's p."}, "notes": ["Our DFT code projects the states on free atoms' orbitals, made orthogonal by Löwdin's method, and our own script averages over energy, so counts and shares are approximate.", "A shell's centre is the mean energy of the middle 80% of its filled states, over all its element's atoms, and its marks are the means around their 10% and 90% points. Its count includes its share of the bonds, so a formally empty shell has one too.", "Energies are from the valence-band top, and states are counted down to −17 eV. A shell may have gaps between its marks, so its centre is a mean and needn't be a level. Weight in a distant band can pull a mark far out, and the centre too.", "The shares of the highest filled and the lowest empty state are means over any states that are degenerate with them. Those within 0.3 eV can differ, since a flatter band nearby can outweigh that state.", "The rest of the states lies in shells that aren't named, such as most elements' outer s, or in no orbital, as between the atoms. Most metals' empty p shells aren't projected on, so their neighbours' counts and shares take in part of that weight.", "The empty d shell of Cs isn't projected on, so the other atoms' shares take in part of that weight.", "These states are calculated without spin–orbit coupling, which would split Cs 5p, I 5p and Ta 5d.", "The remaining notes are on the crystal's structure and ground state.", "With spin–orbit coupling a gap in r²SCAN+rVV10 is usually too narrow, so it needn't be nearer the real one than the gap without."], "caution": "The crystal's structure or ground state is in some doubt; see the notes after the results.", "structure": {"cell": {"a": 7.964, "c": 11.463}, "sites": [["Cs", "4b", 0, 0.5, 0], ["Ta", "2a", 0, 0, 0.221], ["S", "2a", 0, 0, 0.0305], ["I", "2a", 0, 0, 0.4863], ["I", "8c", 0.2464, 0.2464, 0.2494]], "relaxed_in": "r²SCAN+rVV10", "starting_structure": "a guess, made by putting other elements into another crystal's structure, and relaxing or resizing it with learned potentials"}, "values": {"filled_shells": {"Cs 5p": {"electrons_per_atom": 6.0, "centre_eV": -7.71, "lower_mark_eV": -7.8, "upper_mark_eV": -7.6}, "Ta 5d": {"electrons_per_atom": 3.6, "centre_eV": null, "lower_mark_eV": null, "upper_mark_eV": -2.0}, "S 3p": {"electrons_per_atom": 4.5, "centre_eV": -2.23, "lower_mark_eV": -3.3, "upper_mark_eV": -0.9}, "I 5p": {"electrons_per_atom": 5.4, "centre_eV": -1.8, "lower_mark_eV": -3.4, "upper_mark_eV": -0.4}}, "shares_within_0.3_eV_of_the_valence_band_top_percent": {"I 5p": 94, "S 3p": 5, "the rest": 1}, "shares_within_0.3_eV_of_the_conduction_band_bottom_percent": {"Ta 5d": 76, "I 5p": 19, "the rest": 5}, "shares_of_the_highest_filled_state_percent": {"I 5p": 95, "S 3p": 4, "the rest": 1}, "shares_of_the_lowest_empty_state_percent": {"Ta 5d": 81, "I 5p": 12, "the rest": 8}}, "ground_state": {"method": "r²SCAN+rVV10", "program": "our DFT code", "energy_above_hull_meV_per_atom": 0, "magnetic_order": "none"}, "notes_on_the_results": {"notes": ["Part of Ta 5d lies far down, among the s bands, which pull its lower mark down to −8.1 eV, and can pull its centre too, which comes out at −3.05 eV, so neither is given as a value.", "The highest energy at which Cs 5p holds most of the states is −7.57 eV, and the next band begins 2.90 eV above that.", "The remaining notes are on the crystal's structure and ground state.", "At its size, the gap in r²SCAN+rVV10 is typically 20 to 40% too narrow, by our tests, and can be under half the real one."]}, "run_times": {"this_property": ["Our DFT code, r²SCAN+rVV10 single point with density of states (9 atoms, 5×5×5 k-mesh, 10×10×10 k-mesh for the density of states): 55 s on 16 vCPUs (Intel Xeon)."]}}